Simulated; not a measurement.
{"series": "Adsorption of Hf(OEt)4 on Si(100)", "what_changes": "how the surface is ended", "about": "These values are gathered from the members' own records, and the series may have further members that aren't given here. A pair of members is compared in the methods that have both. The methods disagree on it if two put it in opposite orders, each by more than any stated margin, and it's otherwise too close to tell if one is within that margin. Signs are counted likewise. A percentage is null where the mean size is within the margin. Agreement between methods doesn't show that they're right.", "quantities": [{"quantity": "adsorption energy, in eV", "methods_and_checks": ["Plane-wave PAW DFT, with one adsorbate in a periodic slab's cell. A learned potential proposed the poses, r²SCAN+rVV10 relaxed the best, and the other functionals took its lowest structure, which they relaxed again on metals and left as it was elsewhere, so another form may be lower in them. Each value is for the lowest structure found in which the adsorbate stays whole, counted from the clean slab and the free adsorbate, and is negative for binding. A member that reacted in every start, or in effect in its lowest structure, is missing. Reactions weren't searched for and no barrier was calculated, so a member with no remark on a lower product may be only metastable too. Members can also differ in their cell, as each one's coverage shows, and unlike surfaces in their slab's thickness and in how fully they're ended."], "members": [{"member": "Si(100)-(2×1), with one Cl on each dimer atom", "note": "0.4 per nm²; no bond to the surface; counted from the monomer, though its vapour can be largely dimers; the search also met a lower product of a reaction, at -1.43 eV in r²SCAN+rVV10; its class is unchecked against measurements", "r²SCAN+rVV10": -0.67, "rev-vdW-DF2": -0.57, "RPBE-D3": -0.58, "HSE06-D3": -0.67, "ωB97M-V": -0.72}, {"member": "Si(100)-(2×1), with one H on each dimer atom", "note": "0.4 per nm²; no bond to the surface; counted from the monomer, though its vapour can be largely dimers; its class is unchecked against measurements", "r²SCAN+rVV10": -0.65, "rev-vdW-DF2": -0.6, "RPBE-D3": -0.62, "HSE06-D3": -0.77, "ωB97M-V": -0.77}], "agreement": {"margin": 0.05, "all methods": {"on_each_member's_sign": {"agree": 2, "disagree": 0}, "on_each_pair's_order": {"agree": 0, "disagree": 0, "too_close_to_tell": 1}}, "rev-vdW-DF2 against r²SCAN+rVV10": {"on_each_member's_sign": {"agree": 2, "disagree": 0}, "on_each_pair's_order": {"agree": 0, "disagree": 0, "too_close_to_tell": 1}, "mean_difference": 0.075, "mean_absolute_difference_as_percent_of_the_mean_size": 11.4, "mean_absolute_difference_in_changes_between_members_as_percent_of_their_mean_size": null}, "RPBE-D3 against r²SCAN+rVV10": {"on_each_member's_sign": {"agree": 2, "disagree": 0}, "on_each_pair's_order": {"agree": 0, "disagree": 0, "too_close_to_tell": 1}, "mean_difference": 0.06, "mean_absolute_difference_as_percent_of_the_mean_size": 9.1, "mean_absolute_difference_in_changes_between_members_as_percent_of_their_mean_size": null}, "HSE06-D3 against r²SCAN+rVV10": {"on_each_member's_sign": {"agree": 2, "disagree": 0}, "on_each_pair's_order": {"agree": 0, "disagree": 0, "too_close_to_tell": 1}, "mean_difference": -0.06, "mean_absolute_difference_as_percent_of_the_mean_size": 9.1, "mean_absolute_difference_in_changes_between_members_as_percent_of_their_mean_size": null}, "ωB97M-V against r²SCAN+rVV10": {"on_each_member's_sign": {"agree": 2, "disagree": 0}, "on_each_pair's_order": {"agree": 0, "disagree": 0, "too_close_to_tell": 1}, "mean_difference": -0.085, "mean_absolute_difference_as_percent_of_the_mean_size": 12.9, "mean_absolute_difference_in_changes_between_members_as_percent_of_their_mean_size": null}}}]}